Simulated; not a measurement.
{"formula": "FrSb2S4", "space_group": "P-1", "property": "band gap", "method": {"name": "HSE06, without phonons or spin–orbit coupling, but for the values that name the coupling", "program": "dft", "known_error": "In our tests on 150 semiconductors to which it gave 1 to 4 eV, HSE06 missed the measured gap by 0.3 eV on average, and was up to about 1 eV too narrow in ionic ones."}, "notes": ["HSE06's band edges were sought on its k-mesh, at points where the ground state's bands lie at or near their edges, and where its own levels pointed to a narrower gap. So a place that symmetry doesn't fix is usually taken from those bands, and is only rough.", "The change that spin–orbit coupling makes to the gap is from HSE06 made self-consistent with it.", "Coordinates of k are in the reciprocal axes of the conventional cell.", "The remaining notes are on the crystal's structure and ground state.", "Nearly all the compounds of Fr from which the hull is built are copies of like elements' compounds, so a missing competing phase is likelier than usual."], "structure": {"cell": {"a": 6.469, "b": 6.76, "c": 9.688, "alpha": 80.33, "beta": 88.97, "gamma": 75.28}, "sites": [["Fr", "2i", 0.1772, 0.1643, 0.0684], ["Sb", "2i", 0.1602, 0.1839, 0.5457], ["Sb", "2i", 0.4149, 0.5941, 0.6759], ["S", "2i", 0.0875, 0.475, 0.7129], ["S", "2i", 0.2041, 0.8411, 0.4108], ["S", "2i", 0.3119, 0.9265, 0.7618], ["S", "2i", 0.4131, 0.5767, 0.0761]], "relaxed_in": "r²SCAN+rVV10", "starting_structure": "a guess, made by putting other elements into another crystal's structure, with its cell estimated from like compounds, by learned potentials and a fit to DFT's volumes"}, "values": {"band_gap_eV": 1.96, "gap_type": "indirect", "valence_top_at": "zone-boundary point k = (0, 0, 0.5)", "conduction_bottom_at": "zone-boundary point k = (0.5, 0.5, 0)", "least_direct_gap_eV": 2.33, "least_direct_gap_at": "near k = (0.54, 0.33, 0.13)", "band_gap_with_spin_orbit_eV": 1.95, "least_direct_gap_with_spin_orbit_eV": 2.32}, "ground_state": {"method": "r²SCAN+rVV10", "program": "dft", "energy_above_hull_meV_per_atom": 0, "band_gap_eV": 1.46, "band_gap_with_spin_orbit_eV": 1.45, "magnetic_order": "none"}, "run_times": {"this_property": ["HSE06 single point with band energies (14 atoms, 40 k-points, bands at 6 k-points): 33 s on 32 vCPUs (Intel Xeon).", "HSE06 single point with band energies (14 atoms, 12 k-points, bands at 3 k-points): 17 s on 16 vCPUs (Intel Xeon).", "HSE06+SOC single point with band energies (14 atoms, 12 k-points, bands at 3 k-points): 12 min on 32 vCPUs (Intel Xeon).", "Together these used 6.6 vCPU-hours."]}}